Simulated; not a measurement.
{"formula": "Zr5Mn7", "space_group": "P-1", "property": "Bader charges", "method": {"name": "r²SCAN, with Bader's analysis of the density", "program": "our DFT code", "known_error": "In our tests on over 100 crystals, our DFT code's and VASP's mean charges of an element differed by 0.01 e in the median, and by about 0.3 e at most, in perchlorates, where our DFT code's match a calculation with all the electrons."}, "notes": ["Sites are numbered by element in the order of the structure's list, and are given only where an element's atoms differ by 0.05 e or more.", "A Bader charge is not an oxidation state: in a salt it's usually smaller, and in an alloy it also counts how the atoms share the space.", "Our own script averages the atoms' charges, and gives any maximum of the density on a bond between two like atoms of a non-metal or metalloid to those atoms.", "Electrons between the atoms, as in an electride, count as an atom's unless the density has a maximum there.", "The remaining notes are on the crystal's structure and ground state.", "A non-collinear magnetic order, of which none was calculated, may be lower.", "r²SCAN can give a metal moments that are too large, or that the real one lacks, and can choose the wrong order.", "r²SCAN's large moments on Mn made several metals' volumes over 5% too large in our tests."], "structure": {"cell": {"a": 5.267, "b": 5.303, "c": 8.7, "alpha": 89.6, "beta": 88.28, "gamma": 60.51}, "sites": [["Zr", "1a", 0, 0, 0], ["Zr", "2i", 0.3452, 0.3339, 0.9361], ["Zr", "2i", 0.3566, 0.3204, 0.564], ["Mn", "1b", 0, 0, 0.5], ["Mn", "2i", 0.1616, 0.6648, 0.2631], ["Mn", "2i", 0.166, 0.1898, 0.2577], ["Mn", "2i", 0.3435, 0.8259, 0.7404]], "relaxed_in": "r²SCAN", "starting_structure": "a guess, made by putting other elements into another crystal's structure, and relaxing or resizing it with learned potentials"}, "values": {"mean_charges_e": {"Zr": 0.92, "Mn": -0.66}, "charges_of_unlike_sites_e": {"Zr1": 0.33, "Zr2": 0.97, "Zr3": 1.17, "Mn1": -0.52, "Mn2": -0.67, "Mn3": -0.63, "Mn4": -0.75}, "mean_basin_volumes_Å3": {"Zr": 17.3, "Mn": 17.8}}, "ground_state": {"method": "r²SCAN", "program": "our DFT code", "energy_above_hull_meV_per_atom": 47, "magnetic_order": "antiferromagnetic"}, "notes_on_the_results": {"notes": ["The remaining notes are on the crystal's structure and ground state.", "The crystal's relaxation began in space group P-3m1 with 12 atoms in the primitive cell, and didn't keep that symmetry."]}, "run_times": {"this_property": ["Our DFT code, r²SCAN single point with Bader charges (24 atoms, 288 k-points, spin-polarised): 1.9 min on 16 vCPUs (AMD EPYC)."]}}